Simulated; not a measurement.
{"title": "Diffusion of Cu through NbSi₂, as an interstitial", "series": ["Cu in silicides, between the sites", "Guests in NbSi₂, between the sites"], "method": "Plane-wave PAW DFT in our DFT code, in a neutral periodic cell of the ideal crystal, of fixed size, at 0 K, with no zero-point energy or spin–orbit coupling. The learned potential PET-OMat-S 1.0 proposed starting structures, and gives none of the values. r²SCAN relaxed them with quicker settings: a 2×2×2 k-mesh, a smearing of 0.2 eV, coarser grids, larger cores for a host's late metals, and plane waves that fade out around 390 eV. r²SCAN's energies are single points at those structures, on a 5×5×5 mesh (interpolated from a coarser one) with that cutoff at 450 eV and a search for lower electronic and magnetic states, and are extrapolated from a smearing of 0.1 eV to none. PBEsol, RPBE and optB86b-vdW gave single points on the coarse mesh, with spin only where r²SCAN has moments and with those structures stretched to each one's own lattice, and take r²SCAN's correction for the mesh.", "search": "The potential found 6 forms and tried 29 paths between them. r²SCAN then made 9 relaxations, screened the saddles that could matter by single points, and made 2 climbing-image elastic bands, from bent starts. No saddle's vibrations were calculated. The search lets the guest push out a host atom that stays near, but adds no other defect to the ideal crystal. This is diffusion through the perfect lattice, while in a real film grain boundaries are often much faster.", "definitions": "The migration barrier is the highest saddle of the lowest path found on which the guest can travel without end, over the defect's lowest form. The highest saddle over the guest's own element is the solution energy plus the barrier. The guest comes from face-centred cubic Cu. A relaxation volume is by how much the defect would swell the crystal at a fixed shape (which the bulk modulus also assumes), and directions are on the conventional cell's three axes.", "known_errors": "Interstitials' barriers in compounds haven't been checked against measurements. In tests, a final mesh 1.6 times as dense moved 9 barriers by 0.01 eV on average (0.4% of their size, and 0.03 eV at most), and 21 vacancies' formation energies by 0.03 eV on average (1.4% of their size, and 0.13 eV at most). Cells of twice the size moved 14 barriers by 0.09 eV on average (3.0% of their size, and 0.39 eV at most), and 12 vacancies' formation energies by 0.07 eV on average (2.3% of their size, and 0.29 eV at most). VASP in our DFT code's place moved 7 barriers by 0.01 eV on average (0.3% of their size, and 0.02 eV at most), and 4 vacancies' formation energies by 0.01 eV on average (0.3% of their size, and 0.02 eV at most). The search can miss a lower path or form. Of 53 routes that a test searched again, twice as hard and with other potentials, 4 ended with a saddle or a resting form over 0.1 eV lower, and 2 with one that much higher, by up to 23% of the barrier. ", "host": {"name": "NbSi₂", "structure": "CrSi₂ type", "space_group": "P6_222 (180)", "r²SCAN lattice constants, Å": [4.795, 4.795, 6.582], "r²SCAN bulk modulus, GPa": 185, "supercell": "162 sites, at least 13.16 Å from their images", "formation energy, eV per atom": {"r²SCAN": -0.54, "PBEsol": -0.66, "RPBE": -0.53, "optB86b-vdW": -0.53}, "r²SCAN mean Bader charges, e": {"Nb": 0.9, "Si": -0.45}, "r²SCAN chemical potentials, in eV from the pure elements'": {"Nb-rich": {"Nb": 0.0, "Si": -0.8}, "Si-rich": {"Nb": -1.61, "Si": 0.0}}}, "values": {"migration barrier, eV": {"r²SCAN": 1.55, "PBEsol": 1.51, "RPBE": 1.37, "optB86b-vdW": 1.46}, "solution energy, eV": {"r²SCAN": 2.09, "PBEsol": 2.19, "RPBE": 2.24, "optB86b-vdW": 2.13}, "highest saddle over the guest's own element, eV": {"r²SCAN": 3.64, "PBEsol": 3.7, "RPBE": 3.6, "optB86b-vdW": 3.59}, "directions": "That barrier is for travel along [1 0 0] or any equivalent.", "migration barrier in all three dimensions, eV": {"r²SCAN": 1.81, "PBEsol": 1.85, "RPBE": 1.66, "optB86b-vdW": 1.74}, "agreement": "r²SCAN, PBEsol, RPBE and optB86b-vdW put the migration barrier from 1.37 to 1.55 eV, a spread of 12% of r²SCAN's value."}, "rates": {"about": "Each is log₁₀ of a rate in s⁻¹, as ν exp(−E/kT) with that functional's energy. ν is 4.5 THz, the frequency in a sine-shaped well of the limiting hop's r²SCAN height, length and mass. That leaves out the entropy and the number of equivalent hops, which can add two or more decades, and an error of 0.1 eV is 0.75 decades at 400 °C.", "one interstitial's passages over the highest saddle": {"100 °C": {"r²SCAN": -8.2, "PBEsol": -7.7, "RPBE": -5.8, "optB86b-vdW": -7.0}, "400 °C": {"r²SCAN": 1.1, "PBEsol": 1.4, "RPBE": 2.4, "optB86b-vdW": 1.7}, "800 °C": {"r²SCAN": 5.4, "PBEsol": 5.6, "RPBE": 6.2, "optB86b-vdW": 5.8}}}, "the lowest form, in r²SCAN": {"form": "The guest lies off the sites, 1.71 Å from the nearest.", "guest's nearest atoms' distances, Å": {"Si": [2.12, 2.13, 2.13, 2.13], "Nb": [2.68, 2.68, 2.68, 2.68]}, "guest's Bader charge, e": -1.61, "guest's Bader volume, Å³": 14.3, "guest's moment, μB": 0.0, "relaxation volume, Å³": 16.3, "atoms around the guest (x y z from it, Å)": "Si -1.33 -0.98 1.33; Si -1.34 0.98 -1.33; Si 1.34 0.98 1.33; Si 1.34 -0.98 -1.33; Nb -1.20 2.11 1.12; Nb 1.20 -2.11 1.12; Nb 1.20 2.11 -1.13; Nb -1.20 -2.11 -1.13"}, "the highest saddle, in r²SCAN": {"on a hop in which": "the guest moves 2.4 Å", "guest's nearest atoms' distances, Å": {"Si": [2.11, 2.22, 2.35, 2.69], "Nb": [2.5, 2.63]}, "guest's moment, μB": 0.0, "relaxation volume, Å³": 15.6, "atoms around the guest (x y z from it, Å)": "Si 1.29 -1.13 1.23; Si -1.09 0.26 -1.91; Si 0.22 2.30 0.42; Nb -2.27 0.96 0.42; Nb 1.48 -1.22 -1.80; Si 1.35 1.54 -1.75; Nb 2.65 0.92 0.43; Si -2.12 -1.88 0.40; Nb -0.93 -1.18 2.63; Si -0.92 1.55 2.58; Si 1.37 0.46 2.84; Si -1.01 -2.58 -1.77; Nb 0.25 -3.31 0.42"}, "path": {"about": "Energies here are r²SCAN's with the quicker settings, over form A, which is the lowest with the final ones. These hops can be repeated without end, and each round advances the guest by 4.79 Å along [1 0 0] on average.", "forms": {"A": {"energy, eV": 0.0, "form": "The guest lies off the sites, 1.71 Å from the nearest."}, "B": {"energy, eV": 0.11, "form": "The guest lies off the sites, 1.79 Å from the nearest."}}, "hops": [{"from": "A", "to": "B", "in which": "the guest moves 2.4 Å", "top, eV": 1.57}, {"from": "B", "to": "A", "in which": "the guest moves 2.4 Å", "top, eV": 1.57}]}, "run_times": ["r²SCAN relaxation of the perfect supercell, in our DFT code (162 atoms): 75 s on 16 vCPUs (AMD EPYC).", "r²SCAN single points at the full cutoff, on the fine mesh with a search for lower electronic states, and on the coarse mesh, in our DFT code, 4 runs (162 to 163 atoms): 39 to 44 s each on one H100.", "single points in PBEsol, RPBE, optB86b-vdW, in our DFT code, 2 runs (162 to 163 atoms): 16 to 21 s each on one H100.", "relaxations of a reference crystal or molecule in each functional, in our DFT code, 8 runs (1 to 9 atoms): 4 to 49 s each on 8 vCPUs (AMD EPYC, AMD EPYC 9755).", "a search for forms and paths with the learned potential PET-OMat-S 1.0, which only proposes structures (163 atoms): 998 s on 8 vCPUs (AMD EPYC).", "a stretch of the search for the lowest path, which is many r²SCAN relaxations and elastic bands, in our DFT code (163 atoms): 93 s on one H100."]}